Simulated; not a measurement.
{"reaction": "WCl3I3 + HI → WCl2I4 + HCl", "what": "Protolysis in the gas: the I of HI takes the place of Cl on W, and that leaves with its H.", "about": "One reaction of two uncharged molecules in the gas. The first is a precursor for atomic layer or chemical vapour deposition, a fragment of one or the product of its earlier exchanges, and the other a co-reactant, etchant, by-product or radical that it may meet. Such reactions run where doses overlap, and are only analogues of those on a surface. The reaction was listed by rule, so the same pair may react faster in another way, and its molecules may never have been made. Each is taken as a monomer, though some, such as BH3 and many of Al's, dimerise. Formulas show which atoms are joined, and no multiple bonds.", "method": {"program": "PySCF 2.15.1, in Gaussian basis sets with density fitting. Elements beyond Kr have scalar-relativistic core potentials, and lighter ones no relativity.", "search": "The learned potential OrbMol-v2 searched each molecule's shapes, conformers and spins. It sought the path from random guesses with the bonds half made, and by drawing the free molecules together, and followed each saddle down on both sides. Isomers of one complex are taken to interconvert freely.", "structures": "The lowest few forms of each molecule and the lowest path's saddles were relaxed in ωB97X-D3(BJ), in def2-TZVP with def2-SVP on C and H. So were that path's intermediates, and the reactants' complex and the deepest one where the potential binds them by over 34 kJ/mol, in one whole spin. That functional also gave the harmonic vibrations (by finite differences), the dipoles, the Mayer bond orders and the Hirshfeld charges, whose free atoms are spherical, spin-restricted Hartree–Fock ones.", "energies": "Single points on those structures in def2-TZVPD, with no counterpoise correction. ωB97M-V is the main method, and each molecule has the spin that is lowest in it. Open shells are unrestricted, and so is a singlet saddle, pair's complex or molecule with a partly filled d shell, where ωB97X-D3(BJ) finds that lower. Those states were tested for stability only in that functional, from which the others start. The d⁰ molecules of Cr, Ru and Os were tested too, unless a doubt says otherwise, but are taken as open shells only where all four functionals prefer that by 8 kJ/mol or more, since exact exchange favours it. Other singlet molecules are restricted and untested. r²SCAN has no exact exchange, and usually puts barriers too low. Spin–orbit coupling is left out, but for the levels of free O, OH and halogen atoms, which are from separate first-order PBE0 runs in our DFT code.", "CCSD(T)": "On restricted Hartree–Fock orbitals with a frozen core, in def2-TZVPP, plus MP2's change on going to def2-QZVPP. It isn't extrapolated to a complete basis. Transition metals' outer s and p shells, and the d shells of Ga to Br and In to I, are correlated in these valence bases with no counterpoise correction, which overbinds their saddles and complexes (by up to 26 kJ/mol, or 39%, in a few tests in MP2).", "thermal_terms": "Ideal gases at 1 bar, of rigid rotors with unscaled harmonic vibrations, each in one conformer. The entropy of modes under about 100 cm⁻¹ is damped by Grimme's formula. All the methods share these terms."}, "known_errors": ["Against measurements on small molecules, ωB97M-V missed three of our five marks. Its reaction enthalpies are off by 7 kJ/mol on average (8%) in 27 cases with no transition metal, which passed, and by 20 (24%) in 14 with one, which missed. Its 16 rates of abstraction are off threefold on average, which passed. Its 12 other rates are off twentyfold, and their changes between like cases by 106%, which missed. The worst are its only two of transition metals: Ti(NMe2)4 with NH3 is ten million times too slow, for no known reason, and Fe(CO)4 with H2, which changes spin, 20,000 times too fast. Its 20 activation energies are off by 7 kJ/mol (42%), which missed. In that order CCSD(T), which lacks that Ti case, is off by 6%, 16%, elevenfold, eightfold and 21%. Four more cases have no calculated rate. Nearly all the rates are of silanes and germanes, and none is of Mo, W, Ru, Rh or Ir, nor of an exchange between centres, a silylation, an addition to an oxo or a transfer of O.", "In 47 random cases with a rate, most of them small, a separate search from other random starts gave one over ten times higher in 1 (2%), by 300,000 times, and over ten times lower in 2.", "DFT refines only the potential's lowest saddle for a stage, unless that fails. "], "molecules": {"WCl3I3": {"spin": "singlet", "reacting_bonds": ["W–Cl 2.28 Å, order 1.13"], "charges_e": ["W +0.42"], "dipole_D": 0.38, "symmetry_number": 2}, "HI": {"spin": "singlet", "reacting_bonds": ["H–I 1.61 Å, order 0.99"], "dipole_D": 0.51, "symmetry_number": 1}, "WCl2I4": {"spin": "singlet", "reacting_bonds": ["W–I 2.60 Å, order 1.25"], "charges_e": ["W +0.37"], "dipole_D": 1.08, "symmetry_number": 1}, "HCl": {"spin": "singlet", "reacting_bonds": ["H–Cl 1.28 Å, order 0.99"], "dipole_D": 1.26, "symmetry_number": 1}}, "reaction_enthalpy_at_298_K_kJ_mol": {"ωB97M-V": 7.3, "PW6B95-D3(BJ)": -2.6, "PBE0-D3(BJ)": -0.9, "r²SCAN-D4": 9.0, "CCSD(T)": -5.1, "range": "14.1 kJ/mol, of values near zero", "signs": "differ"}, "of_which_zero_point_kJ_mol": 2.1, "reaction_entropy_at_298_K_J_mol_K": 0.7, "ωB97M-V_reaction_free_energy_at_1_bar_kJ_mol": {"100 °C": 7.2, "200 °C": 7.3, "300 °C": 7.5, "400 °C": 7.7}, "paths": [{"whole_spin": "singlet", "tries": 192, "path": "The lowest found, which DFT didn't confirm whole, so it has no rate. A lower one may exist.", "stages": [{"no_saddle_in_DFT": "The potential has one between the reactants' complex and the products' complex. DFT converged one from it, but its descents didn't reach those minima.", "electronic_energy_of_the_potentials_saddle_over_the_free_reactants_kJ_mol": {"ωB97M-V": 82.4, "PW6B95-D3(BJ)": 82.4, "PBE0-D3(BJ)": 78.8, "r²SCAN-D4": 87.9, "range": "9.1 kJ/mol, 11% of their mean size", "signs": "agree"}}]}], "run_times": ["search over shapes, conformers and spins, with the learned potential OrbMol-v2, 4 runs (2 to 7 atoms): 7 to 21 s each on 4 vCPUs (AMD EPYC, Intel Xeon).", "ωB97X-D3(BJ) relaxations and vibrations, and single points in four functionals, in PySCF, 2 runs (7 atoms): 2,273 to 2,702 s each on 16 vCPUs (AMD EPYC, Intel Xeon).", "ωB97X-D3(BJ) relaxations and vibrations, and single points in four functionals, in PySCF, 2 runs (2 atoms): 8 to 11 s each on 4 vCPUs (AMD EPYC).", "search for a reaction's path, with the learned potential OrbMol-v2, 2 runs (9 atoms): 207 to 268 s each on 16 vCPUs (AMD EPYC, Intel Xeon).", "ωB97X-D3(BJ) saddle search and vibrations, and single points in four functionals, in PySCF (9 atoms): 17,282 s on 16 vCPUs (Intel Xeon).", "CCSD(T) in a triple-zeta basis, and MP2 in that and a quadruple-zeta one, in PySCF, 2 runs (7 atoms): 4,699 to 4,891 s each on 32 vCPUs (AMD EPYC).", "CCSD(T) in a triple-zeta basis, and MP2 in that and a quadruple-zeta one, in PySCF, 2 runs (2 atoms): 4 to 5 s each on 4 vCPUs (AMD EPYC)."]}